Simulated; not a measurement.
{"series": "Selective deposition: each precursor on a layer of thiophene on bare Cu(111)", "what_changes": "the precursor", "about": "These values are gathered from the members' own records, and the series may have further members that aren't given here. A pair of members is compared in the methods that have both. The methods disagree on it if two put it in opposite orders, each by more than any stated margin, and it's otherwise too close to tell if one is within that margin. Signs are counted likewise. A percentage is null where the mean size is within the margin. Agreement between methods doesn't show that they're right.", "quantities": [{"quantity": "the whole precursor's adsorption energy on the full layer, in eV", "methods_and_checks": ["Plane-wave PAW DFT on slabs in the DFT code. Learned potentials proposed the structures, r²SCAN+rVV10 converged them, and any other method is a single point on those. Energies have no zero-point terms. Each member has the fastest of its searched reactions, by transition-state theory at 250 °C and 10 Pa, so the sort can change along the series. A product can fall back until its by-product leaves, or until a further step uses it up, which is assumed to take a second. An H atom that splits off an arriving molecule on a metal is assumed not to return. The layer is one packing in a small periodic cell, on an ideal slab, and a missing molecule repeats in every cell. A real layer has a range of gaps, and boundaries and dirt, and can spread aside to make room. A co-reactant can also change it, as by hydrolysing a silane's remaining ligands. So these numbers don't say whether a real film grows. No barrier in a layer has been checked against a measurement. Forty cases on layers were searched again, from another seed and with twice the effort. In r²SCAN+rVV10, 76 bound states moved by 0.06 eV on average (5% of the binding), and three were lower by 0.2 to 0.9 eV. 126 reactions' tops moved by 0.15 eV (13% of their mean distance from the gas's level): 12 were lower by 0.2 to 1.3 eV, and 14 higher by 0.2 to 1.0. So the fastest rate at 250 °C moved over a hundredfold on 17 of 75 faces. Both searches share their potentials and their rules for sites, and can miss the same path. These are calculated steps on ideal slabs, and no forecast of whether or where a film grows, even where the methods agree. A rule that we built on such steps called 22 of 50 published cases of selective deposition rightly (44%), where always saying “no selectivity” gets 25."], "members": [{"member": "Hf(NMe₂)₄ [tetrakis(dimethylamido)hafnium]", "r²SCAN+rVV10": -0.61, "rev-vdW-DF2": -0.47, "optB88-vdW": -0.72}, {"member": "HfCl₄ [hafnium tetrachloride]", "r²SCAN+rVV10": -0.55, "rev-vdW-DF2": -0.34, "optB88-vdW": -0.5}, {"member": "HfCp(NMe₂)₃ [(cyclopentadienyl)tris(dimethylamido)hafnium]", "r²SCAN+rVV10": -0.7, "rev-vdW-DF2": -0.55, "optB88-vdW": -0.83}, {"member": "Ru(EtCp)₂ [bis(ethylcyclopentadienyl)ruthenium]", "r²SCAN+rVV10": -0.84, "rev-vdW-DF2": -0.66, "optB88-vdW": -0.91}, {"member": "RuO₄ [ruthenium tetroxide]", "note": "It binds more strongly beyond a barrier to its entry. It's held by a transfer of charge, with no bond, and so this depends on its coverage.", "r²SCAN+rVV10": -1.01, "rev-vdW-DF2": -0.84, "optB88-vdW": -0.95}]}, {"quantity": "the energy of the fastest reaction's top on the full layer, from the reactants, in eV", "methods_and_checks": ["Plane-wave PAW DFT on slabs in the DFT code. Learned potentials proposed the structures, r²SCAN+rVV10 converged them, and any other method is a single point on those. Energies have no zero-point terms. Each member has the fastest of its searched reactions, by transition-state theory at 250 °C and 10 Pa, so the sort can change along the series. A product can fall back until its by-product leaves, or until a further step uses it up, which is assumed to take a second. An H atom that splits off an arriving molecule on a metal is assumed not to return. The layer is one packing in a small periodic cell, on an ideal slab, and a missing molecule repeats in every cell. A real layer has a range of gaps, and boundaries and dirt, and can spread aside to make room. A co-reactant can also change it, as by hydrolysing a silane's remaining ligands. So these numbers don't say whether a real film grows. No barrier in a layer has been checked against a measurement. Forty cases on layers were searched again, from another seed and with twice the effort. In r²SCAN+rVV10, 76 bound states moved by 0.06 eV on average (5% of the binding), and three were lower by 0.2 to 0.9 eV. 126 reactions' tops moved by 0.15 eV (13% of their mean distance from the gas's level): 12 were lower by 0.2 to 1.3 eV, and 14 higher by 0.2 to 1.0. So the fastest rate at 250 °C moved over a hundredfold on 17 of 75 faces. Both searches share their potentials and their rules for sites, and can miss the same path. These are calculated steps on ideal slabs, and no forecast of whether or where a film grows, even where the methods agree. A rule that we built on such steps called 22 of 50 published cases of selective deposition rightly (44%), where always saying “no selectivity” gets 25."], "members": [{"member": "Hf(NMe₂)₄ [tetrakis(dimethylamido)hafnium]", "note": "Hf(NMe₂)₄ → C₈H₂₃HfN₄* + H*, by C–H scission. Its product has a HfC₈H₂₃N₄ with no bond to the face or the layer. Whether that would stay wasn't calculated. Somewhere on its path inhibitors have moved across the face, with no barrier calculated for that.", "r²SCAN+rVV10": 1.26, "rev-vdW-DF2": 1.49, "optB88-vdW": 1.21}, {"member": "HfCl₄ [hafnium tetrachloride]", "note": "HfCl₄ → HfCl₃* + Cl*. Somewhere on its path inhibitors have moved across the face, with no barrier calculated for that.", "r²SCAN+rVV10": 0.7, "rev-vdW-DF2": 0.93, "optB88-vdW": 0.74}, {"member": "HfCp(NMe₂)₃ [(cyclopentadienyl)tris(dimethylamido)hafnium]", "note": "HfCp(NMe₂)₃ → C₁₁H₂₂HfN₃* + H*, by C–H scission. Its product has a HfC₁₁H₂₂N₃ with no bond to the face or the layer. Whether that would stay wasn't calculated.", "r²SCAN+rVV10": 1.38, "rev-vdW-DF2": 1.52, "optB88-vdW": 1.2}, {"member": "Ru(EtCp)₂ [bis(ethylcyclopentadienyl)ruthenium]", "note": "Ru(EtCp)₂ → C₁₄H₁₇Ru* + H*, by C–H scission. Somewhere on its path inhibitors have moved across the face, with no barrier calculated for that.", "r²SCAN+rVV10": 2.11, "rev-vdW-DF2": 2.28, "optB88-vdW": 2.08}, {"member": "RuO₄ [ruthenium tetroxide]", "note": "RuO₄ → RuO₄*, between the inhibitors. Its top is a constrained structure, and no saddle. Somewhere on its path inhibitors have moved across the face, with no barrier calculated for that.", "r²SCAN+rVV10": -0.61, "rev-vdW-DF2": -0.23, "optB88-vdW": -0.41}]}, {"quantity": "the whole precursor's adsorption energy on the layer with one molecule missing, in eV", "methods_and_checks": ["Plane-wave PAW DFT on slabs in the DFT code. Learned potentials proposed the structures, r²SCAN+rVV10 converged them, and any other method is a single point on those. Energies have no zero-point terms. Each member has the fastest of its searched reactions, by transition-state theory at 250 °C and 10 Pa, so the sort can change along the series. A product can fall back until its by-product leaves, or until a further step uses it up, which is assumed to take a second. An H atom that splits off an arriving molecule on a metal is assumed not to return. The layer is one packing in a small periodic cell, on an ideal slab, and a missing molecule repeats in every cell. A real layer has a range of gaps, and boundaries and dirt, and can spread aside to make room. A co-reactant can also change it, as by hydrolysing a silane's remaining ligands. So these numbers don't say whether a real film grows. No barrier in a layer has been checked against a measurement. Forty cases on layers were searched again, from another seed and with twice the effort. In r²SCAN+rVV10, 76 bound states moved by 0.06 eV on average (5% of the binding), and three were lower by 0.2 to 0.9 eV. 126 reactions' tops moved by 0.15 eV (13% of their mean distance from the gas's level): 12 were lower by 0.2 to 1.3 eV, and 14 higher by 0.2 to 1.0. So the fastest rate at 250 °C moved over a hundredfold on 17 of 75 faces. Both searches share their potentials and their rules for sites, and can miss the same path. These are calculated steps on ideal slabs, and no forecast of whether or where a film grows, even where the methods agree. A rule that we built on such steps called 22 of 50 published cases of selective deposition rightly (44%), where always saying “no selectivity” gets 25."], "members": [{"member": "Hf(NMe₂)₄ [tetrakis(dimethylamido)hafnium]", "r²SCAN+rVV10": -0.86, "rev-vdW-DF2": -0.69, "optB88-vdW": -1.01}, {"member": "HfCl₄ [hafnium tetrachloride]", "r²SCAN+rVV10": -0.61, "rev-vdW-DF2": -0.3, "optB88-vdW": -0.43}, {"member": "HfCp(NMe₂)₃ [(cyclopentadienyl)tris(dimethylamido)hafnium]", "r²SCAN+rVV10": -0.85, "rev-vdW-DF2": -0.61, "optB88-vdW": -0.91}, {"member": "Ru(EtCp)₂ [bis(ethylcyclopentadienyl)ruthenium]", "r²SCAN+rVV10": -0.95, "rev-vdW-DF2": -0.82, "optB88-vdW": -1.11}, {"member": "RuO₄ [ruthenium tetroxide]", "r²SCAN+rVV10": -3.7, "rev-vdW-DF2": -2.6, "optB88-vdW": -2.75}]}, {"quantity": "the energy of the fastest reaction's top on the layer with one molecule missing, from the reactants, in eV", "methods_and_checks": ["Plane-wave PAW DFT on slabs in the DFT code. Learned potentials proposed the structures, r²SCAN+rVV10 converged them, and any other method is a single point on those. Energies have no zero-point terms. Each member has the fastest of its searched reactions, by transition-state theory at 250 °C and 10 Pa, so the sort can change along the series. A product can fall back until its by-product leaves, or until a further step uses it up, which is assumed to take a second. An H atom that splits off an arriving molecule on a metal is assumed not to return. The layer is one packing in a small periodic cell, on an ideal slab, and a missing molecule repeats in every cell. A real layer has a range of gaps, and boundaries and dirt, and can spread aside to make room. A co-reactant can also change it, as by hydrolysing a silane's remaining ligands. So these numbers don't say whether a real film grows. No barrier in a layer has been checked against a measurement. Forty cases on layers were searched again, from another seed and with twice the effort. In r²SCAN+rVV10, 76 bound states moved by 0.06 eV on average (5% of the binding), and three were lower by 0.2 to 0.9 eV. 126 reactions' tops moved by 0.15 eV (13% of their mean distance from the gas's level): 12 were lower by 0.2 to 1.3 eV, and 14 higher by 0.2 to 1.0. So the fastest rate at 250 °C moved over a hundredfold on 17 of 75 faces. Both searches share their potentials and their rules for sites, and can miss the same path. These are calculated steps on ideal slabs, and no forecast of whether or where a film grows, even where the methods agree. A rule that we built on such steps called 22 of 50 published cases of selective deposition rightly (44%), where always saying “no selectivity” gets 25."], "members": [{"member": "Hf(NMe₂)₄ [tetrakis(dimethylamido)hafnium]", "note": "Hf(NMe₂)₄ → C₈H₂₃HfN₄* + H*, by C–H scission. Its product has a HfC₈H₂₃N₄ with no bond to the face or the layer. Whether that would stay wasn't calculated.", "r²SCAN+rVV10": 0.38, "rev-vdW-DF2": 0.54, "optB88-vdW": 0.21}, {"member": "HfCl₄ [hafnium tetrachloride]", "note": "HfCl₄ → HfCl₃* + Cl*. Somewhere on its path inhibitors have moved across the face, with no barrier calculated for that.", "r²SCAN+rVV10": -0.43, "rev-vdW-DF2": -0.17, "optB88-vdW": -0.33}, {"member": "HfCp(NMe₂)₃ [(cyclopentadienyl)tris(dimethylamido)hafnium]", "note": "HfCp(NMe₂)₃ → C₁₁H₂₂HfN₃* + H*, by C–H scission. Its product has a HfC₁₁H₂₂N₃ with no bond to the face or the layer. Whether that would stay wasn't calculated.", "r²SCAN+rVV10": 0.2, "rev-vdW-DF2": 0.37, "optB88-vdW": 0.03}, {"member": "Ru(EtCp)₂ [bis(ethylcyclopentadienyl)ruthenium]", "note": "Ru(EtCp)₂ → C₁₄H₁₇Ru* + H*, by C–H scission.", "r²SCAN+rVV10": 0.96, "rev-vdW-DF2": 1.16, "optB88-vdW": 0.96}, {"member": "RuO₄ [ruthenium tetroxide]", "note": "No further reaction was searched, since in the learned potential the precursor reacts freely with the face itself. The products of scission of its Ru–O bond didn't keep their bonds as DFT relaxed them."}]}]}